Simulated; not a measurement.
{"material": "Fd-3m La₂Hf₂O₇(110) on P2₁/m PbTi₃O₇(100)", "family": "junctions of semiconductors and insulators", "design": {"substrate": "PbTi3O7", "film": "La2Hf2O7", "fit": 1}, "method": "One abrupt interface between two stoichiometric slabs in vacuum, at 0 K, with the film strained to the substrate. Indices are on the axes of each space group's standard setting. Each crystal was relaxed beforehand in r²SCAN+rVV10 in VASP. The learned potential PET-MAD ranked its faces and endings, and with D3 chose the arrangement, and but for magnetic metals and some other magnets set the film's thinning and inner displacements and each slab's far face, which DFT holds as they are. r²SCAN+rVV10 in our DFT code (PAW, 480 eV, dipole correction) relaxed up to 6 Å on each side of the interface, and the same atoms of each slab alone, for up to three pairs of endings. The values are those of the pair with the highest work of separation less the cost of its two cuts, which is the potential's less what the bare slabs gain in DFT. Band edges are those of the unstrained bulk crystals in HSE06, plus any spin–orbit shift from r²SCAN in VASP, lined up by the atoms' potentials in each slab's middle, and followed to the interface along any field there.", "check_against_measurements": {"summary": "The valence offsets were compared with published measurements on 103 pairs, whatever face was measured, and the conduction offsets on 40, many of them derived from measured gaps. They were 0.91 and 0.93 eV off (root mean square). Half of the valence offsets were within 0.38 eV, but 19 missed by over 1 eV, and the worst by 3.9 eV. Sorted afterwards, those with a face that is said to be made neutral by a partly filled plane, or with a warning of a field, did no better than predicting no change, and those with a gap of over 6 eV were about 1.2 eV off. The work and the dipole are unchecked. About a fifth of the library was added after this comparison: most of its magnets, ordered alloys and semimetals, every crystal of over 24 atoms, and those with Pr, Nd or a noble gas.", "properties": {"valence offset": {"bar": "missed, with a mean error in a change of 0.92 eV, against a bar of 0.35 and 1.76 for predicting no change", "least_change_taken_as_resolved": "0.95 eV"}, "conduction offset": {"bar": "missed, with a mean error in a change of 0.70 eV, against a bar of 0.35 and 1.42 for predicting no change", "least_change_taken_as_resolved": "0.95 eV"}}}, "known_limit": "Our DFT code often warns that a k-mesh, which is shifted off Γ, lacks the crystal's symmetry. For 107 bulk crystals with that warning, the HSE06 gaps were within 0.1 eV of VASP's. Its effect on the slabs is untested.", "warnings": ["Nothing tests how far the two crystals would react in time, or whether this interface could be grown. Other faces, endings or oxygen contents can give very different values."], "caution": "Some of these results are doubtful; see the notes after them.", "substrate": {"formula": "PbTi3O7", "space_group": "P2_1/m", "lattice_lengths_A": [6.585, 3.808, 10.722], "face": "(100)", "cells_in_the_ending": 1, "outer_planes_before_relaxing": "PbO, O at 1.0 Å, TiO₂ at 1.6 Å, Ti at 2.0 Å (the cut goes through a plane of Pb₂O, and leaves it partly filled, with PbO)", "on_the_relaxed_bare_face": "each element's outermost atom lies at a depth of 0.0 Å for Pb, 0.3 Å for O and 1.8 Å for Ti", "hse06_gap_eV": 3.29, "r2scan_rvv10_gap_without_spin_orbit_coupling_eV": 2.32, "spin_orbit_coupling_included": true, "bare_ionisation_energy_eV": 5.73, "bare_electron_affinity_eV": 2.44}, "film": {"formula": "La2Hf2O7", "space_group": "Fd-3m", "lattice_lengths_A": [10.736, 10.736, 10.736], "face": "(110)", "cells_in_the_ending": 1, "outer_planes_before_relaxing": "O₂, LaHf at 0.3 Å, O₂ at 0.7 Å, La₂Hf₂O₆ at 2.2 Å (the cut goes through a plane of O₄, and leaves it partly filled, with O₂)", "on_the_relaxed_bare_face": "each element's outermost atom lies at a depth of 0.0 Å for O, 0.2 Å for La and 0.3 Å for Hf", "note": "The lattice lengths are the unstrained crystal's, and the bare levels the strained film's.", "hse06_gap_eV": 5.9, "r2scan_rvv10_gap_without_spin_orbit_coupling_eV": 4.76, "spin_orbit_coupling_included": true, "bare_ionisation_energy_eV": 6.67, "bare_electron_affinity_eV": 0.76}, "fit": "1 cell of La₂Hf₂O₇(110) on 2 of PbTi₃O₇(100), with [1-10] along [010], in 81.7 Å² and 242 atoms; the film is strained by +0.3% and −0.1% in the plane and +0.1% along its normal", "values": {"valence_offset_eV": -1.25, "conduction_offset_eV": 1.37, "work_of_separation_J_per_m2": 1.33, "shortest_distance_across_A": 1.86, "interface_dipole_eV": -0.3, "alignment": "straddling (type I), with the lower conduction edge in PbTi₃O₇ and the higher valence edge in PbTi₃O₇"}, "standard_errors": {}, "definitions": {"valence_offset_eV": "The film's valence edge less the substrate's.", "conduction_offset_eV": "The film's conduction edge less the substrate's.", "work_of_separation_J_per_m2": "The energy to part the interface into two relaxed slabs, with the film still strained.", "shortest_distance_across_A": "The shortest distance between an atom of the substrate and one of the film.", "interface_dipole_eV": "How far joining raises the film's levels against the substrate's, from where a common vacuum level puts them."}, "search": ["the learned potential PET-MAD, with D3's dispersion, relaxed 32 placings, and has a work of separation of 1.36 J/m² for this one", "PbTi₃O₇ ends, before relaxing and in one cell of its face, in PbO, O at 1.0 Å, TiO₂ at 1.6 Å, Ti at 2.0 Å (the cut goes through a plane of Pb₂O, and leaves it partly filled, with PbO)", "La₂Hf₂O₇ ends, before relaxing and in one cell of its face, in O₂, LaHf at 0.3 Å, O₂ at 0.7 Å, La₂Hf₂O₆ at 2.2 Å (the cut goes through a plane of O₄, and leaves it partly filled, with O₂)"], "other_endings": [], "bonding": "shortest distance across 1.86 Å (O–Ti, the film's atom first); contacts within 1.17 times their covalent radii and 0.7 Å of both atoms' shortest: O–Ti 2.4 per nm² at 1.86–1.89 Å, Hf–O 1.2 per nm² at 2.26 Å, La–O 3.7 per nm² at 2.41–3.01 Å, Hf–Pb 1.2 per nm² at 3.23 Å", "structure": {"cell_A": [[7.616, 0.0, 0.0], [0.0, 10.722, 0.0], [0.0, 0.0, 53.76]], "symbols": "Pb O O O Ti O Ti O O Ti O O Ti O O Ti O Ti O O O Pb Pb O O O Ti O Ti O O Ti O O Ti O O Ti O Ti O O O Pb Pb O O O Ti O Ti O O Ti O O Ti O O Ti O Ti O O O Pb Pb O O O Ti O Ti O O Ti O O Ti O O Ti O Ti O O O Pb Pb O O O Ti O Ti O O Ti O O Ti O O Ti O Ti O O O Pb Pb O O O Ti O Ti O O Ti O O Ti O O Ti O Ti O O O Pb O O La Hf O O La La Hf Hf O O O O O O O O O O La La Hf Hf O O O O La La Hf Hf O O O O O O O O O O La La Hf Hf O O O O La La Hf Hf O O O O O O O O O O La La Hf Hf O O O O La La Hf Hf O O O O O O O O O O La La Hf Hf O O O O La La Hf Hf O O O O O O O O La Hf O O", "substrate_atoms": 132, "positions_from_the_learned_potential_A": [[2.68, 4.62, 7.32], [1.06, 6.36, 7.67], [0.9, 3.63, 8.33], [2.85, 0.63, 8.89], [2.87, 9.65, 9.13], [0.97, 9.14, 8.76], [0.98, 7.16, 9.22], [2.88, 7.55, 9.58], [0.95, 5.49, 10.21], [0.92, 3.53, 10.15], [2.83, 3.2, 10.29], [0.94, 1.58, 10.65], [2.84, 1.29, 10.79], [2.86, 9.93, 10.97], [0.96, 7.81, 11.52], [2.87, 8.14, 11.83], [2.86, 6.2, 12.17], [0.96, 5.78, 12.15], [0.94, 3.97, 12.18], [2.85, 1.45, 12.65], [2.86, 8.66, 13.51], [0.95, 0.26, 13.75], [2.86, 3.49, 13.84], [0.95, 5.81, 14.08], [0.95, 2.31, 14.88], [2.86, 10.49, 15.42], [2.86, 8.67, 15.45], [0.95, 8.26, 15.47], [0.95, 6.25, 15.8], [2.86, 6.67, 16.12], [0.95, 4.53, 16.62], [0.95, 2.54, 16.72], [2.86, 2.22, 16.88], [0.95, 0.59, 17.23], [2.86, 0.27, 17.39], [2.86, 9.01, 17.49], [0.95, 6.86, 17.99], [2.86, 7.28, 18.31], [2.86, 5.27, 18.64], [0.95, 4.86, 18.66], [0.95, 3.04, 18.69], [2.86, 0.5, 19.23], [2.86, 7.72, 20.03], [0.95, 10.04, 20.27], [2.86, 2.55, 20.36], [0.95, 4.88, 20.6], [1.0, 1.37, 21.4], [2.93, 9.57, 21.98], [2.84, 7.76, 21.96], [0.94, 7.35, 21.98], [0.94, 5.32, 22.3], [2.84, 5.74, 22.63], [0.93, 3.59, 23.1], [0.98, 1.59, 23.24], [2.91, 1.3, 23.55], [0.99, 10.38, 23.65], [2.91, 10.08, 23.99], [2.82, 8.09, 23.99], [0.93, 5.92, 24.47], [2.8, 6.39, 24.81], [2.76, 4.29, 25.37], [0.81, 3.94, 25.15], [0.95, 2.12, 25.17], [2.68, 10.2, 25.83], [2.69, 7.01, 26.44], [1.32, 8.73, 26.86], [6.48, 4.62, 7.32], [4.87, 6.36, 7.67], [4.71, 3.63, 8.33], [6.66, 0.63, 8.89], [6.68, 9.65, 9.13], [4.77, 9.14, 8.76], [4.79, 7.16, 9.22], [6.69, 7.55, 9.58], [4.76, 5.49, 10.21], [4.73, 3.53, 10.15], [6.64, 3.2, 10.29], [4.74, 1.58, 10.65], [6.65, 1.29, 10.79], [6.67, 9.93, 10.97], [4.77, 7.81, 11.52], [6.67, 8.14, 11.83], [6.67, 6.2, 12.17], [4.77, 5.78, 12.15], [4.75, 3.97, 12.18], [6.65, 1.45, 12.65], [6.66, 8.66, 13.51], [4.76, 0.26, 13.75], [6.66, 3.49, 13.84], [4.76, 5.81, 14.08], [4.76, 2.31, 14.88], [6.66, 10.49, 15.42], [6.66, 8.67, 15.45], [4.76, 8.26, 15.47], [4.76, 6.25, 15.8], [6.66, 6.67, 16.12], [4.76, 4.53, 16.62], [4.76, 2.54, 16.72], [6.66, 2.22, 16.88], [4.76, 0.59, 17.23], [6.66, 0.27, 17.39], [6.66, 9.01, 17.49], [4.76, 6.86, 17.99], [6.66, 7.28, 18.31], [6.66, 5.27, 18.64], [4.76, 4.86, 18.66], [4.76, 3.04, 18.69], [6.66, 0.5, 19.23], [6.66, 7.72, 20.03], [4.76, 10.04, 20.27], [6.66, 2.55, 20.36], [4.76, 4.88, 20.6], [4.77, 1.34, 21.5], [6.63, 9.55, 21.94], [6.64, 7.73, 21.94], [4.73, 7.31, 21.97], [4.73, 5.32, 22.3], [6.63, 5.74, 22.58], [4.66, 3.59, 23.17], [4.8, 1.63, 23.31], [6.7, 1.27, 23.42], [4.8, 10.39, 23.95], [6.75, 10.04, 23.9], [6.58, 8.04, 23.91], [4.69, 5.98, 24.57], [6.66, 6.37, 24.78], [6.59, 4.41, 24.98], [4.67, 4.02, 25.22], [5.01, 2.21, 25.38], [6.95, 9.88, 25.72], [6.8, 7.04, 26.42], [5.35, 8.8, 26.68], [4.51, 3.74, 46.43], [0.28, 3.74, 46.44], [2.39, 2.28, 46.23], [6.2, 2.62, 46.1], [0.07, 1.1, 45.88], [4.72, 1.1, 45.88], [0.51, 5.15, 44.46], [4.27, 5.15, 44.47], [0.4, 10.64, 44.27], [4.39, 10.65, 44.27], [2.39, 3.56, 44.41], [6.2, 6.34, 44.33], [6.2, 9.73, 44.33], [2.39, 0.42, 44.59], [6.21, 3.3, 44.28], [2.39, 6.66, 44.36], [0.17, 1.16, 42.77], [0.85, 9.14, 42.93], [3.93, 9.14, 42.93], [4.61, 1.15, 42.77], [6.2, 7.8, 42.62], [2.39, 2.6, 42.37], [6.2, 2.53, 42.38], [2.39, 7.74, 42.59], [4.62, 3.78, 42.1], [3.96, 6.48, 42.09], [0.83, 6.48, 42.09], [0.17, 3.78, 42.1], [4.3, 10.5, 40.57], [0.49, 10.5, 40.57], [4.3, 5.14, 40.57], [0.49, 5.14, 40.57], [6.2, 9.16, 40.57], [2.39, 1.12, 40.57], [2.39, 4.27, 40.57], [6.2, 6.0, 40.57], [2.39, 8.68, 40.57], [6.2, 1.59, 40.57], [3.96, 6.48, 39.01], [4.64, 3.8, 39.01], [0.15, 3.8, 39.01], [0.83, 6.48, 39.01], [2.39, 2.46, 38.67], [6.2, 7.82, 38.67], [2.39, 7.82, 38.67], [6.2, 2.46, 38.67], [0.83, 9.16, 38.33], [0.15, 1.12, 38.33], [4.64, 1.12, 38.33], [3.96, 9.16, 38.33], [0.49, 5.14, 36.77], [4.3, 5.14, 36.77], [0.49, 10.5, 36.77], [4.3, 10.5, 36.77], [2.39, 3.8, 36.77], [6.2, 6.48, 36.77], [6.2, 9.64, 36.77], [2.39, 0.64, 36.78], [6.2, 3.32, 36.77], [2.39, 6.95, 36.77], [0.15, 1.12, 35.21], [0.84, 9.16, 35.22], [3.95, 9.16, 35.22], [4.64, 1.12, 35.21], [6.2, 7.82, 34.87], [2.39, 2.46, 34.87], [6.2, 2.46, 34.87], [2.39, 7.82, 34.87], [4.64, 3.8, 34.53], [3.95, 6.48, 34.53], [0.83, 6.48, 34.53], [0.15, 3.8, 34.53], [4.27, 10.44, 33.01], [0.52, 10.45, 33.01], [4.31, 5.17, 32.98], [0.49, 5.17, 32.98], [6.2, 9.14, 32.97], [2.39, 1.12, 32.97], [2.4, 4.27, 32.97], [6.2, 5.97, 33.02], [2.39, 8.7, 32.97], [6.21, 1.64, 32.96], [3.95, 6.51, 31.48], [4.65, 3.83, 31.39], [0.16, 3.84, 31.39], [0.82, 6.55, 31.53], [2.39, 2.64, 31.12], [6.22, 7.74, 30.98], [2.38, 7.74, 30.98], [6.21, 2.57, 31.1], [0.81, 9.13, 30.69], [0.21, 1.15, 30.8], [4.58, 1.15, 30.83], [3.98, 9.11, 30.71], [0.52, 5.09, 28.96], [4.23, 5.15, 29.07], [0.4, 10.61, 29.33], [4.37, 10.61, 29.38], [2.46, 3.5, 29.04], [6.21, 6.27, 29.3], [6.19, 9.66, 29.08], [2.4, 0.13, 28.91], [6.27, 3.15, 29.14], [2.34, 6.67, 29.25], [0.16, 1.13, 27.75], [4.75, 1.15, 27.83], [2.45, 1.82, 27.02], [6.25, 2.41, 27.25], [4.95, 4.12, 27.06], [0.42, 3.79, 27.01]], "relaxed_positions_A": [[2.68, 4.62, 7.32], [1.06, 6.36, 7.67], [0.9, 3.63, 8.33], [2.85, 0.63, 8.89], [2.87, 9.65, 9.13], [0.97, 9.14, 8.76], [0.98, 7.16, 9.22], [2.88, 7.55, 9.58], [0.95, 5.49, 10.21], [0.92, 3.53, 10.15], [2.83, 3.2, 10.29], [0.94, 1.58, 10.65], [2.84, 1.29, 10.79], [2.86, 9.93, 10.97], [0.96, 7.81, 11.52], [2.87, 8.14, 11.83], [2.86, 6.2, 12.17], [0.96, 5.78, 12.15], [0.94, 3.97, 12.18], [2.85, 1.45, 12.65], [2.86, 8.66, 13.51], [0.95, 0.26, 13.75], [2.86, 3.49, 13.84], [0.95, 5.81, 14.08], [0.95, 2.31, 14.88], [2.86, 10.49, 15.42], [2.86, 8.67, 15.45], [0.95, 8.26, 15.47], [0.95, 6.25, 15.8], [2.86, 6.67, 16.12], [0.95, 4.53, 16.62], [0.95, 2.54, 16.72], [2.86, 2.22, 16.88], [0.95, 0.59, 17.23], [2.86, 0.27, 17.39], [2.86, 9.01, 17.49], [0.95, 6.86, 17.99], [2.86, 7.28, 18.31], [2.86, 5.27, 18.64], [0.95, 4.86, 18.66], [0.95, 3.04, 18.69], [2.86, 0.5, 19.23], [2.86, 7.72, 20.03], [0.95, 10.04, 20.27], [2.86, 2.55, 20.36], [0.95, 4.88, 20.6], [1.0, 1.38, 21.4], [2.93, 9.57, 21.98], [2.84, 7.76, 21.97], [0.94, 7.34, 21.98], [0.94, 5.32, 22.31], [2.84, 5.74, 22.64], [0.93, 3.59, 23.11], [0.98, 1.59, 23.25], [2.91, 1.29, 23.55], [0.99, 10.38, 23.67], [2.91, 10.07, 24.0], [2.82, 8.08, 23.98], [0.93, 5.92, 24.48], [2.8, 6.38, 24.81], [2.77, 4.31, 25.36], [0.81, 3.94, 25.16], [0.95, 2.12, 25.17], [2.67, 10.18, 25.84], [2.71, 7.03, 26.43], [1.33, 8.72, 26.9], [6.48, 4.62, 7.32], [4.87, 6.36, 7.67], [4.71, 3.63, 8.33], [6.66, 0.63, 8.89], [6.68, 9.65, 9.13], [4.77, 9.14, 8.76], [4.79, 7.16, 9.22], [6.69, 7.55, 9.58], [4.76, 5.49, 10.21], [4.73, 3.53, 10.15], [6.64, 3.2, 10.29], [4.74, 1.58, 10.65], [6.65, 1.29, 10.79], [6.67, 9.93, 10.97], [4.77, 7.81, 11.52], [6.67, 8.14, 11.83], [6.67, 6.2, 12.17], [4.77, 5.78, 12.15], [4.75, 3.97, 12.18], [6.65, 1.45, 12.65], [6.66, 8.66, 13.51], [4.76, 0.26, 13.75], [6.66, 3.49, 13.84], [4.76, 5.81, 14.08], [4.76, 2.31, 14.88], [6.66, 10.49, 15.42], [6.66, 8.67, 15.45], [4.76, 8.26, 15.47], [4.76, 6.25, 15.8], [6.66, 6.67, 16.12], [4.76, 4.53, 16.62], [4.76, 2.54, 16.72], [6.66, 2.22, 16.88], [4.76, 0.59, 17.23], [6.66, 0.27, 17.39], [6.66, 9.01, 17.49], [4.76, 6.86, 17.99], [6.66, 7.28, 18.31], [6.66, 5.27, 18.64], [4.76, 4.86, 18.66], [4.76, 3.04, 18.69], [6.66, 0.5, 19.23], [6.66, 7.72, 20.03], [4.76, 10.04, 20.27], [6.66, 2.55, 20.36], [4.76, 4.88, 20.6], [4.77, 1.35, 21.5], [6.63, 9.56, 21.94], [6.64, 7.73, 21.95], [4.73, 7.3, 21.97], [4.73, 5.32, 22.3], [6.64, 5.73, 22.59], [4.66, 3.59, 23.17], [4.8, 1.63, 23.31], [6.7, 1.26, 23.42], [4.8, 10.39, 23.96], [6.74, 10.04, 23.92], [6.59, 8.04, 23.91], [4.7, 5.97, 24.57], [6.66, 6.37, 24.79], [6.6, 4.41, 24.99], [4.68, 4.01, 25.22], [5.0, 2.21, 25.38], [6.94, 9.87, 25.74], [6.81, 7.05, 26.42], [5.35, 8.8, 26.74], [4.51, 3.73, 46.45], [0.27, 3.74, 46.45], [2.39, 2.28, 46.24], [6.2, 2.62, 46.11], [0.06, 1.1, 45.9], [4.72, 1.1, 45.9], [0.51, 5.15, 44.48], [4.27, 5.15, 44.49], [0.4, 10.64, 44.29], [4.39, 10.64, 44.29], [2.39, 3.55, 44.43], [6.2, 6.33, 44.35], [6.2, 9.73, 44.35], [2.39, 0.41, 44.6], [6.2, 3.3, 44.3], [2.39, 6.66, 44.38], [0.17, 1.15, 42.78], [0.85, 9.13, 42.94], [3.93, 9.13, 42.94], [4.61, 1.15, 42.78], [6.2, 7.8, 42.63], [2.39, 2.59, 42.39], [6.2, 2.52, 42.4], [2.39, 7.74, 42.61], [4.62, 3.77, 42.12], [3.95, 6.48, 42.11], [0.83, 6.48, 42.11], [0.17, 3.77, 42.12], [4.3, 10.49, 40.58], [0.49, 10.49, 40.59], [4.3, 5.13, 40.58], [0.49, 5.14, 40.58], [6.2, 9.15, 40.58], [2.39, 1.11, 40.58], [2.39, 4.27, 40.58], [6.2, 6.0, 40.59], [2.39, 8.68, 40.58], [6.2, 1.59, 40.58], [3.95, 6.47, 39.03], [4.64, 3.79, 39.03], [0.14, 3.79, 39.03], [0.83, 6.47, 39.02], [2.39, 2.45, 38.69], [6.2, 7.81, 38.68], [2.39, 7.81, 38.68], [6.2, 2.45, 38.69], [0.83, 9.15, 38.35], [0.14, 1.11, 38.34], [4.64, 1.11, 38.34], [3.95, 9.15, 38.34], [0.49, 5.13, 36.79], [4.3, 5.13, 36.79], [0.49, 10.49, 36.79], [4.3, 10.5, 36.79], [2.39, 3.79, 36.79], [6.2, 6.47, 36.79], [6.2, 9.63, 36.78], [2.39, 0.64, 36.79], [6.2, 3.32, 36.79], [2.39, 6.95, 36.79], [0.15, 1.11, 35.23], [0.83, 9.16, 35.23], [3.95, 9.15, 35.23], [4.64, 1.11, 35.22], [6.2, 7.81, 34.89], [2.39, 2.45, 34.89], [6.2, 2.45, 34.89], [2.39, 7.81, 34.89], [4.64, 3.79, 34.55], [3.95, 6.47, 34.55], [0.83, 6.47, 34.55], [0.15, 3.79, 34.54], [4.27, 10.44, 33.03], [0.51, 10.45, 33.03], [4.3, 5.17, 33.0], [0.48, 5.17, 33.0], [6.2, 9.14, 32.98], [2.39, 1.12, 32.98], [2.39, 4.27, 32.98], [6.2, 5.97, 33.02], [2.39, 8.68, 32.98], [6.21, 1.63, 32.97], [3.95, 6.5, 31.48], [4.65, 3.83, 31.4], [0.15, 3.84, 31.4], [0.82, 6.53, 31.53], [2.39, 2.63, 31.14], [6.22, 7.73, 31.0], [2.38, 7.74, 30.99], [6.21, 2.56, 31.12], [0.8, 9.13, 30.69], [0.2, 1.15, 30.81], [4.58, 1.15, 30.83], [3.99, 9.11, 30.72], [0.51, 5.08, 29.0], [4.23, 5.14, 29.09], [0.4, 10.61, 29.35], [4.36, 10.6, 29.39], [2.46, 3.48, 29.04], [6.2, 6.27, 29.31], [6.19, 9.66, 29.07], [2.4, 0.11, 28.91], [6.26, 3.15, 29.15], [2.34, 6.68, 29.25], [0.15, 1.12, 27.76], [4.76, 1.13, 27.84], [2.44, 1.83, 27.05], [6.25, 2.4, 27.27], [4.94, 4.1, 27.06], [0.43, 3.78, 27.01]], "largest_force_eV_per_A": 0.048}, "notes_on_the_results": {"warnings": ["PbTi₃O₇'s bare levels, and so the dipole, are those of its partly filled plane, and may be far from a real surface's. So may the line-up, where the crystals hardly bond.", "La₂Hf₂O₇'s bare levels, and so the dipole, are those of its partly filled plane, and may be far from a real surface's. So may the line-up, where the crystals hardly bond."]}, "run_times": ["structure search with the learned potential PET-MAD and D3 (242 atoms): 608 s on 16 vCPUs (AMD EPYC).", "r²SCAN+rVV10 potentials and edges of a bulk crystal in our DFT code, 2 runs (22 atoms): 9 to 18 s each on 16 vCPUs (AMD EPYC).", "HSE06 band edges of a bulk crystal in our DFT code, 2 runs (22 atoms): 10 to 20 s each on 60 vCPUs (AMD EPYC).", "r²SCAN+rVV10 relaxation of a slab in our DFT code, 3 runs (110 to 242 atoms): 101 to 1,148 s each on 16 vCPUs (AMD EPYC, Intel Xeon).", "r²SCAN+rVV10 single point of a slab in our DFT code, 3 runs (110 to 242 atoms): 91 to 691 s each on 16 vCPUs (AMD EPYC, Intel Xeon)."]}